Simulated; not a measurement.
{"formula": "GeB3", "space_group": "Imma", "property": "elastic stiffness", "method": {"name": "r²SCAN, from the stresses under strains of about 1% with the atoms relaxed, at 0 K", "program": "dft", "known_error": "In our tests of r²SCAN on semiconductors and insulators without moments, the bulk modulus was typically 6% from the measured one (167 crystals), and the shear modulus 4%, mostly too high (57)."}, "notes": ["The constants are the independent ones, in Voigt's notation, with x along a and y in the plane of a and b.", "The first three moduli are a polycrystal's, as Hill's means of Reuss's and Voigt's bounds, and they give the sound speeds and the Debye temperature. The hydrostatic bulk modulus is a single crystal's, in the limit of zero pressure. The minimum conductivity is Cahill's estimate of what vibrations alone would carry in the same solid fully disordered, at high temperature, and isn't the crystal's.", "An elastically stable crystal can still have unstable vibrations.", "The remaining notes are on the crystal's structure and ground state.", "The gap in r²SCAN is typically 20 to 30% too narrow, by our tests."], "values": {"bulk_modulus_GPa": 152, "shear_modulus_GPa": 132, "young_modulus_GPa": 308, "poisson_ratio": 0.16, "elastically_stable": true, "elastic_constants_GPa": {"C11": 300, "C12": 49.6, "C13": 62.2, "C22": 368, "C23": 64.4, "C33": 357, "C44": 116, "C55": 137, "C66": 129}, "density_g_per_cm3": 4.1, "hydrostatic_bulk_modulus_GPa": 152, "bulk_modulus_bounds_GPa": [152, 153], "shear_modulus_bounds_GPa": [132, 133], "universal_anisotropy_index": 0.05, "bulk_over_shear_modulus": 1.15, "young_moduli_along_x_y_z_GPa": [285, 352, 336], "linear_compressibilities_along_x_y_z_per_TPa": [2.58, 2.02, 1.99], "longitudinal_sound_speed_km_per_s": 8.95, "transverse_sound_speed_km_per_s": 5.68, "mean_sound_speed_km_per_s": 6.25, "debye_temperature_K": 846, "minimum_lattice_thermal_conductivity_W_per_m_K": 2.3}, "structure": {"cell": {"a": 8.471, "b": 12.801, "c": 6.273}, "sites": [["Ge", "8h", 0, 0.1521, 0.0037], ["Ge", "8i", 0.2262, 0.25, 0.5595], ["B", "8h", 0, 0.0673, 0.7254], ["B", "8h", 0, 0.072, 0.2803], ["B", "16j", 0.1086, 0.1099, 0.5031], ["B", "16j", 0.1749, 0.0015, 0.3449]], "relaxed_in": "r²SCAN", "starting_structure": "a guess, made by putting other elements into another crystal's structure, and relaxing or resizing it with learned potentials"}, "ground_state": {"method": "r²SCAN", "program": "dft", "energy_above_hull_meV_per_atom": 0, "magnetic_order": "none"}, "run_times": {"this_property": ["r²SCAN relaxation in a fixed cell for the elastic constants, 7 runs (32 atoms, 72 k-points): from 12 s (2 steps) to 30 s (5 steps) on 16 vCPUs (AMD EPYC), summing to 2.5 min."]}}